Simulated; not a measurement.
{"material": "Cmcm LaRh(010) on Pnma GeS(100)", "family": "metals on semiconductors and insulators", "design": {"substrate": "GeS", "film": "LaRh", "fit": 1}, "method": "One abrupt interface between two stoichiometric slabs in vacuum, at 0 K, with the film strained to the substrate. Indices are on the axes of each space group's standard setting. Each crystal was relaxed beforehand in r²SCAN+rVV10 in VASP. The learned potential PET-MAD ranked its faces and endings, and with D3 chose the arrangement, and but for magnetic metals and some other magnets set the film's thinning and inner displacements and each slab's far face, which DFT holds as they are. r²SCAN+rVV10 in our DFT code (PAW, 480 eV, dipole correction) relaxed up to 6 Å on each side of the interface, and the same atoms of each slab alone, for up to three pairs of endings. The values are those of the pair with the highest work of separation less the cost of its two cuts, which is the potential's less what the bare slabs gain in DFT. Band edges are those of the unstrained bulk crystals in HSE06, plus any spin–orbit shift from r²SCAN in VASP, lined up by the atoms' potentials in each slab's middle, and followed to the interface along any field there.", "check_against_measurements": {"summary": "The barriers were compared with published measurements on 249 pairs, whatever face was measured and with a pair's two barriers related by its measured gap, and were 0.45 eV off for electrons and 0.53 for holes (root mean square), with the largest misses on wide gaps. Their differences between two substrates under one metal beat predicting none, though for electrons only narrowly without the gaps of over 5 eV, but those between two metals on one substrate didn't: they were 0.44 eV off against 0.38, though 70% of those measured at 0.2 eV or more had the right sign. The works were compared with those of 62 pairs, mostly from liquid drops on ceramics or glass and then raised by 28% (the median by which the solid metals' calculated surface energies exceed their liquids' measured surface tensions), and were 0.76 J/m² too high on average, most of all on nitrides, SiC and diamond, and their differences were worse than predicting none (1.04 against 0.54 J/m²). The dipole is unchecked. Where two metals' barriers were calculated to differ by 0.65 eV or more, the measured difference was typically a third of that, so a ranking of metals is the calculation's, and may not hold in real contacts. The 25 electron barriers that were calculated at 0.6 eV or less, with 1.5 eV or more for holes, were 0.5 eV too low on average. About a fifth of the library was added after this comparison: most of its magnets, ordered alloys and semimetals, every crystal of over 24 atoms, and those with Pr, Nd or a noble gas. Eleven electron barriers with those metals, seven of them Cr's, were then 0.77 eV off, or 0.43 without Cr on BN, which was 2.2 eV too low. Three more were stopped unfinished.", "properties": {"electron barrier": {"bar": "missed, with an error in a change of substrate of 0.63 eV, against a bar of 0.40 and 1.31 for predicting no change", "least_change_taken_as_resolved": "0.65 eV"}, "hole barrier": {"bar": "missed, with an error in a change of substrate of 0.80 eV, against a bar of 0.40 and 1.71 for predicting no change", "least_change_taken_as_resolved": "0.8 eV"}}, "failed": {"a barrier's change between two metals on one substrate": "an error of 0.44 eV, against a bar of 0.40 and 0.38 for predicting no change", "work of separation": "an error in a change of 1.04 J/m², against a bar of 0.45 and 0.54 for predicting no change"}}, "known_limit": "Against measurements of liquid metals on crystals with a gap, this method's works of separation did worse than predicting no change. They are those of ideal, clean faces, and can be many times the measured ones, above all on diamond, SiC and nitrides.", "warnings": ["Nothing tests how far the two crystals would react in time, or whether this interface could be grown. Other faces, endings or oxygen contents can give very different values."], "caution": "Some of these results are doubtful; see the notes after them.", "substrate": {"formula": "GeS", "space_group": "Pnma", "lattice_lengths_A": [10.519, 3.602, 4.409], "face": "(100)", "cells_in_the_ending": 1, "outer_planes_before_relaxing": "GeS, GeS at 2.5 Å", "on_the_relaxed_bare_face": "each element's outermost atom lies at a depth of 0.0 Å for Ge and 0.3 Å for S", "hse06_gap_eV": 1.69, "r2scan_rvv10_gap_without_spin_orbit_coupling_eV": 1.3, "spin_orbit_coupling_included": true, "bare_ionisation_energy_eV": 5.16, "bare_electron_affinity_eV": 3.47}, "film": {"formula": "LaRh", "space_group": "Cmcm", "lattice_lengths_A": [3.966, 11.513, 4.098], "face": "(010)", "cells_in_the_ending": 1, "outer_planes_before_relaxing": "La, Rh at 0.6 Å, Rh at 2.6 Å", "on_the_relaxed_bare_face": "each element's outermost atom lies at a depth of 0.0 Å for La and 0.6 Å for Rh", "note": "The lattice lengths are the unstrained crystal's, and the bare levels the strained film's.", "bare_work_function_eV": 2.76}, "fit": "6 cells of LaRh(010) on 6 of GeS(100), with [102] along [001], in 95.3 Å² and 168 atoms; the film is strained by +2.4% and −4.6% in the plane and +1.9% along its normal", "values": {"electron_barrier_eV": 0.78, "hole_barrier_eV": 0.91, "work_of_separation_J_per_m2": 1.53, "shortest_distance_across_A": 2.37, "interface_dipole_eV": -1.49}, "standard_errors": {}, "definitions": {"electron_barrier_eV": "The substrate's conduction edge less the Fermi level.", "hole_barrier_eV": "The Fermi level less the substrate's valence edge.", "work_of_separation_J_per_m2": "The energy to part the interface into two relaxed slabs, with the film still strained.", "shortest_distance_across_A": "The shortest distance between an atom of the substrate and one of the film.", "interface_dipole_eV": "How far joining raises the film's levels against the substrate's, from where a common vacuum level puts them."}, "search": ["the learned potential PET-MAD, with D3's dispersion, relaxed 32 placings, and has a work of separation of 1.53 J/m² for this one", "GeS ends, before relaxing and in one cell of its face, in GeS, GeS at 2.5 Å", "LaRh ends, before relaxing and in one cell of its face, in La, Rh at 0.6 Å, Rh at 2.6 Å"], "other_endings": [], "bonding": "shortest distance across 2.37 Å (Rh–S, the film's atom first); contacts within 1.17 times their covalent radii and 0.7 Å of both atoms' shortest: Rh–S 1.0 per nm² at 2.37 Å, Rh–Ge 5.2 per nm² at 2.44–2.59 Å, La–S 12.6 per nm² at 2.85–3.62 Å, La–Ge 6.3 per nm² at 3.00–3.16 Å", "structure": {"cell_A": [[0.0, 8.819, 0.0], [-10.806, -4.409, 0.0], [0.0, 0.0, 50.4]], "symbols": "Ge S S Ge Ge S S Ge Ge S S Ge Ge S S Ge Ge S S Ge Ge S S Ge Ge S S Ge Ge S S Ge Ge S S Ge Ge S S Ge Ge S S Ge Ge S S Ge Ge S S Ge Ge S S Ge Ge S S Ge Ge S S Ge Ge S S Ge Ge S S Ge Ge S S Ge Ge S S Ge Ge S S Ge Ge S S Ge Ge S S Ge Ge S S Ge Ge S S Ge Ge S S Ge Ge S S Ge Ge S S Ge Ge S S Ge Ge S S Ge La Rh Rh La La Rh Rh La La Rh Rh La La Rh Rh La La Rh Rh La La Rh Rh La La Rh Rh La La Rh Rh La La Rh Rh La La Rh Rh La La Rh Rh La La Rh Rh La", "substrate_atoms": 120, "positions_from_the_learned_potential_A": [[-4.5, 2.65, 7.5], [-6.3, 4.25, 7.81], [-4.5, 2.06, 9.84], [-6.3, 0.46, 10.14], [-4.5, 3.83, 12.86], [-6.3, 2.24, 13.16], [-4.5, 0.03, 15.23], [-6.3, 1.63, 15.52], [-4.5, 2.78, 18.12], [-6.3, 4.38, 18.42], [-4.5, 2.17, 20.49], [-6.3, 0.58, 20.78], [-4.5, 3.83, 23.38], [-6.3, 2.24, 23.68], [-4.5, 0.03, 25.74], [-6.3, 1.63, 26.04], [-4.69, 3.06, 28.15], [-6.24, 4.48, 29.02], [-4.15, 1.96, 32.31], [-8.07, 0.69, 32.17], [-4.5, -1.76, 7.5], [-6.3, -0.16, 7.81], [-4.5, 6.47, 9.84], [-6.3, 4.87, 10.14], [-4.5, -0.58, 12.86], [-6.3, -2.17, 13.16], [-4.5, 4.44, 15.23], [-6.3, 6.03, 15.52], [-4.5, -1.63, 18.12], [-6.3, -0.03, 18.42], [-4.5, 6.58, 20.49], [-6.3, 4.99, 20.78], [-4.5, -0.58, 23.38], [-6.3, -2.17, 23.68], [-4.5, 4.44, 25.74], [-6.3, 6.03, 26.04], [-4.6, -1.33, 28.78], [-6.33, 0.18, 29.07], [-4.36, -1.73, 31.33], [-6.09, 5.81, 32.31], [-0.9, 2.65, 7.5], [-2.7, 4.25, 7.81], [-0.9, 2.06, 9.84], [-2.7, 0.46, 10.14], [-0.9, 3.83, 12.86], [-2.7, 2.24, 13.16], [-0.9, 0.03, 15.23], [-2.7, 1.63, 15.52], [-0.9, 2.78, 18.12], [-2.7, 4.38, 18.42], [-0.9, 2.17, 20.49], [-2.7, 0.58, 20.78], [-0.9, 3.83, 23.38], [-2.7, 2.24, 23.68], [-0.9, 0.03, 25.74], [-2.7, 1.63, 26.04], [-0.66, 2.96, 28.47], [-2.7, 4.47, 28.72], [-0.92, 2.66, 31.02], [-2.66, -0.04, 31.58], [-0.9, 7.06, 7.5], [-2.7, -0.16, 7.81], [-0.9, 6.47, 9.84], [-2.7, 4.87, 10.14], [-0.9, 8.24, 12.86], [-2.7, 6.64, 13.16], [-0.9, 4.44, 15.23], [-2.7, 6.03, 15.52], [-0.9, 7.19, 18.12], [-2.7, -0.03, 18.42], [-0.9, 6.58, 20.49], [-2.7, 4.99, 20.78], [-0.9, 8.24, 23.38], [-2.7, 6.64, 23.68], [-0.9, 4.44, 25.74], [-2.7, 6.03, 26.04], [-0.83, 7.51, 28.57], [-2.71, 0.22, 29.17], [-1.02, 6.12, 31.38], [-2.72, 4.28, 30.99], [-8.11, -1.76, 7.5], [-9.9, -0.16, 7.81], [-8.1, -2.35, 9.84], [-9.9, -3.95, 10.14], [-8.1, -0.58, 12.86], [-9.91, -2.17, 13.16], [-8.1, 4.44, 15.23], [-9.91, -2.78, 15.52], [-8.1, -1.63, 18.12], [-9.91, -0.03, 18.42], [-8.1, -2.24, 20.49], [-9.91, -3.83, 20.78], [-8.1, -0.58, 23.38], [-9.91, -2.17, 23.68], [-8.1, 4.44, 25.74], [-9.91, -2.78, 26.04], [-8.01, -1.29, 28.45], [-9.8, 0.11, 28.87], [-8.11, -2.37, 31.36], [-9.5, 4.8, 32.24], [-8.11, 2.65, 7.5], [-9.9, 4.25, 7.81], [-8.1, 2.06, 9.84], [-9.9, 0.46, 10.14], [-8.1, 3.83, 12.86], [-9.91, 2.24, 13.16], [-8.1, 0.03, 15.23], [-9.91, 1.63, 15.52], [-8.1, 2.78, 18.12], [-9.91, 4.38, 18.42], [-8.1, 2.17, 20.49], [-9.91, 0.58, 20.78], [-8.1, 3.83, 23.38], [-9.91, 2.24, 23.68], [-8.1, 0.03, 25.74], [-9.91, 1.63, 26.04], [-8.12, 3.04, 28.87], [-9.95, 4.58, 28.99], [-8.28, 2.86, 31.4], [-10.64, -0.11, 32.24], [-0.47, 4.03, 42.9], [-3.17, 5.13, 42.31], [-9.47, 0.36, 40.29], [-1.37, 5.87, 39.75], [-9.5, 0.36, 37.23], [-1.35, 5.87, 36.61], [-0.42, 4.07, 34.63], [-3.12, 5.31, 33.82], [-2.27, 7.71, 42.9], [-4.97, -0.01, 42.31], [-0.46, 8.44, 40.29], [-3.17, 0.73, 39.75], [-0.53, 8.49, 37.2], [-3.29, 0.88, 36.64], [-2.38, 7.82, 34.85], [-5.06, -0.16, 33.99], [-4.07, 2.56, 42.9], [-6.77, 3.66, 42.31], [-2.26, 3.3, 40.29], [-4.97, 4.4, 39.75], [-2.24, 3.33, 37.17], [-4.86, 4.33, 36.61], [-3.99, 2.7, 34.6], [-6.66, 3.3, 33.85], [-5.88, 6.24, 42.9], [-8.57, -1.48, 42.31], [-4.07, 6.97, 40.29], [-6.77, -0.74, 39.75], [-4.06, 6.97, 37.18], [-6.75, -0.79, 36.72], [-5.88, 6.04, 34.74], [-8.54, -1.58, 34.19], [-7.68, 1.09, 42.9], [-10.37, 2.19, 42.31], [-5.87, 1.83, 40.29], [-8.57, 2.93, 39.75], [-5.88, 1.84, 37.21], [-8.57, 2.87, 36.64], [-7.75, 1.0, 34.7], [-10.48, 2.37, 34.0], [-9.48, 4.77, 42.9], [-1.37, 1.46, 42.31], [-7.67, 5.5, 40.29], [-10.37, -2.21, 39.75], [-7.62, 5.41, 37.22], [-10.38, -2.24, 36.66], [-9.36, 4.73, 34.72], [-1.4, 1.58, 33.86]], "relaxed_positions_A": [[-4.5, 2.65, 7.5], [-6.3, 4.25, 7.81], [-4.5, 2.06, 9.84], [-6.3, 0.46, 10.14], [-4.5, 3.83, 12.86], [-6.3, 2.24, 13.16], [-4.5, 0.03, 15.23], [-6.3, 1.63, 15.52], [-4.5, 2.78, 18.12], [-6.3, 4.38, 18.42], [-4.5, 2.17, 20.49], [-6.3, 0.58, 20.78], [-4.5, 3.83, 23.38], [-6.3, 2.24, 23.68], [-4.5, 0.03, 25.74], [-6.3, 1.63, 26.04], [-4.76, 3.06, 28.05], [-6.29, 4.47, 28.94], [-4.12, 2.4, 32.9], [-8.06, 0.72, 32.12], [-4.5, -1.76, 7.5], [-6.3, -0.16, 7.81], [-4.5, 6.47, 9.84], [-6.3, 4.87, 10.14], [-4.5, -0.58, 12.86], [-6.3, -2.17, 13.16], [-4.5, 4.44, 15.23], [-6.3, 6.03, 15.52], [-4.5, -1.63, 18.12], [-6.3, -0.03, 18.42], [-4.5, 6.58, 20.49], [-6.3, 4.99, 20.78], [-4.5, -0.58, 23.38], [-6.3, -2.17, 23.68], [-4.5, 4.44, 25.74], [-6.3, 6.03, 26.04], [-4.49, -1.2, 28.68], [-6.29, 0.3, 28.92], [-4.44, -1.48, 31.3], [-5.95, 5.77, 32.22], [-0.9, 2.65, 7.5], [-2.7, 4.25, 7.81], [-0.9, 2.06, 9.84], [-2.7, 0.46, 10.14], [-0.9, 3.83, 12.86], [-2.7, 2.24, 13.16], [-0.9, 0.03, 15.23], [-2.7, 1.63, 15.52], [-0.9, 2.78, 18.12], [-2.7, 4.38, 18.42], [-0.9, 2.17, 20.49], [-2.7, 0.58, 20.78], [-0.9, 3.83, 23.38], [-2.7, 2.24, 23.68], [-0.9, 0.03, 25.74], [-2.7, 1.63, 26.04], [-0.63, 2.92, 28.45], [-2.71, 4.45, 28.59], [-1.02, 2.71, 30.97], [-2.27, -0.88, 32.16], [-0.9, 7.06, 7.5], [-2.7, -0.16, 7.81], [-0.9, 6.47, 9.84], [-2.7, 4.87, 10.14], [-0.9, 8.24, 12.86], [-2.7, 6.64, 13.16], [-0.9, 4.44, 15.23], [-2.7, 6.03, 15.52], [-0.9, 7.19, 18.12], [-2.7, -0.03, 18.42], [-0.9, 6.58, 20.49], [-2.7, 4.99, 20.78], [-0.9, 8.24, 23.38], [-2.7, 6.64, 23.68], [-0.9, 4.44, 25.74], [-2.7, 6.03, 26.04], [-0.94, 7.72, 28.31], [-2.7, 0.31, 28.89], [-1.01, 6.17, 31.21], [-2.73, 4.43, 30.83], [-8.11, -1.76, 7.5], [-9.9, -0.16, 7.81], [-8.1, -2.35, 9.84], [-9.9, -3.95, 10.14], [-8.1, -0.58, 12.86], [-9.91, -2.17, 13.16], [-8.1, 4.44, 15.23], [-9.91, -2.78, 15.52], [-8.1, -1.63, 18.12], [-9.91, -0.03, 18.42], [-8.1, -2.24, 20.49], [-9.91, -3.83, 20.78], [-8.1, -0.58, 23.38], [-9.91, -2.17, 23.68], [-8.1, 4.44, 25.74], [-9.91, -2.78, 26.04], [-7.96, -1.18, 28.27], [-9.79, 0.11, 28.84], [-8.1, -2.37, 31.43], [-9.55, 4.84, 32.3], [-8.11, 2.65, 7.5], [-9.9, 4.25, 7.81], [-8.1, 2.06, 9.84], [-9.9, 0.46, 10.14], [-8.1, 3.83, 12.86], [-9.91, 2.24, 13.16], [-8.1, 0.03, 15.23], [-9.91, 1.63, 15.52], [-8.1, 2.78, 18.12], [-9.91, 4.38, 18.42], [-8.1, 2.17, 20.49], [-9.91, 0.58, 20.78], [-8.1, 3.83, 23.38], [-9.91, 2.24, 23.68], [-8.1, 0.03, 25.74], [-9.91, 1.63, 26.04], [-8.24, 3.09, 28.84], [-10.0, 4.71, 28.92], [-8.34, 2.9, 31.42], [-10.63, -0.25, 32.29], [-0.48, 3.98, 43.06], [-3.18, 5.08, 42.47], [-9.48, 0.31, 40.45], [-1.38, 5.82, 39.91], [-9.52, 0.35, 37.27], [-1.35, 5.85, 36.56], [-0.47, 4.0, 34.63], [-3.19, 5.09, 33.84], [-2.28, 7.66, 43.06], [-4.98, -0.06, 42.47], [-0.47, 8.39, 40.45], [-3.18, 0.68, 39.91], [-0.5, 8.41, 37.27], [-3.13, 0.56, 36.74], [-2.36, 7.74, 34.65], [-5.06, -0.12, 33.87], [-4.08, 2.51, 43.06], [-6.78, 3.61, 42.47], [-2.27, 3.25, 40.45], [-4.98, 4.35, 39.91], [-2.19, 3.28, 37.3], [-4.98, 4.46, 36.79], [-4.11, 2.53, 35.27], [-6.73, 3.41, 33.9], [-5.88, 6.19, 43.06], [-8.58, -1.53, 42.47], [-4.07, 6.92, 40.45], [-6.78, -0.79, 39.91], [-4.07, 6.93, 37.29], [-6.79, -0.8, 36.72], [-5.81, 6.08, 34.74], [-8.45, -1.61, 34.22], [-7.68, 1.04, 43.06], [-10.38, 2.14, 42.47], [-5.87, 1.78, 40.45], [-8.58, 2.88, 39.91], [-5.95, 1.73, 37.33], [-8.59, 2.86, 36.66], [-7.75, 1.01, 34.68], [-10.44, 2.3, 33.9], [-9.48, 4.72, 43.06], [-1.38, 1.41, 42.47], [-7.67, 5.45, 40.45], [-10.38, -2.26, 39.91], [-7.65, 5.41, 37.33], [-10.41, -2.23, 36.67], [-9.43, 4.78, 34.8], [-1.44, 1.55, 33.76]], "largest_force_eV_per_A": 0.047}, "notes_on_the_results": {"warnings": ["The joined cell has rearranged, moving an atom of S in GeS by 1.9 Å, and another search could end elsewhere.", "The crystals have begun to react or mix, and the values include that. These atoms have lost at least half of their shortest bonds to their own crystal, and are bonded to the other: 1 S of GeS (from Ge to Rh) and 1 Ge of GeS (from S to Rh)."]}, "run_times": ["structure search with the learned potential PET-MAD and D3 (168 atoms): 389 s on 16 vCPUs (AMD EPYC).", "r²SCAN+rVV10 potentials and edges of a bulk crystal in our DFT code (8 atoms): 6 s on 16 vCPUs (Intel Xeon).", "HSE06 band edges of a bulk crystal in our DFT code (8 atoms): 6 s on 16 vCPUs (AMD EPYC).", "r²SCAN+rVV10 relaxation of a slab in our DFT code, 3 runs (48 to 168 atoms): 33 to 562 s each on 16 vCPUs (AMD EPYC, Intel Xeon).", "r²SCAN+rVV10 single point of a slab in our DFT code (168 atoms): 334 s on 60 vCPUs (Intel Xeon).", "r²SCAN+rVV10 single point of a slab in our DFT code (120 atoms): 230 s on 16 vCPUs (Intel Xeon).", "r²SCAN+rVV10 single point of a slab in our DFT code (48 atoms): 307 s on 16 vCPUs (Intel Xeon)."]}